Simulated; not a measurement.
{"formula": "La5Ru3In2", "space_group": "I2_13", "property": "orbital make-up of the electronic states", "method": {"name": "r²SCAN, with Löwdin's projections of the states", "program": "our DFT code", "known_error": "In our tests on 61 crystals, our DFT code and VASP agreed within 0.05 eV on a centre and 1 point on a share nine times in ten, but another choice of orbitals often changes a share by 10 to 60% of itself, and typically moves a centre by 0.1 eV, or by 0.3 for an early metal's d and 0.7 for a metal's p."}, "notes": ["Our DFT code projects the states on free atoms' orbitals, made orthogonal by Löwdin's method, and our own script averages over energy, so counts and shares are approximate.", "A shell's centre is the mean energy of the middle 80% of its filled states, over all its element's atoms, and its marks are the means around their 10% and 90% points. Its count includes its share of the bonds, so a formally empty shell has one too.", "Energies are from the Fermi level, and states are counted down to −12 eV, or −17 for La 5d, In 5s and In 5p. A shell may have gaps between its marks, so its centre is a mean and needn't be a level. Weight in a distant band can pull a mark far out, and the centre too.", "Densities of states are of both spins, and are converged to about 5%, except beside narrow peaks and in dips. Those at the Fermi level are averaged over about 0.1 eV, so beside a steep edge they take in its tail.", "The rest of the states lies in shells that aren't named, such as most elements' outer s, or in no orbital, as between the atoms. Most metals' empty p shells aren't projected on, so their neighbours' counts and shares take in part of that weight.", "The d shell of La is wide enough to take in part of the neighbours' states, so its weight in the filled states and at the Fermi level can be too high.", "The f shell of La is empty in the free atom, so its count is mixed in from other states, and its weight in the filled states and at the Fermi level depends much on the projection.", "These states are calculated without spin–orbit coupling, which would split In 5p."], "structure": {"cell": {"a": 10.131}, "sites": [["La", "8a", 0.1006, 0.1006, 0.1006], ["La", "12b", 0.4372, 0, 0.25], ["Ru", "12b", 0.8839, 0, 0.25], ["In", "8a", 0.293, 0.293, 0.293]], "relaxed_in": "r²SCAN", "starting_structure": "a guess, made by putting other elements into another crystal's structure, and relaxing or resizing it with learned potentials"}, "values": {"filled_shells": {"La 5d": {"electrons_per_atom": 2.1, "centre_eV": -1.87, "lower_mark_eV": -3.9, "upper_mark_eV": -0.5}, "La 4f": {"electrons_per_atom": 0.2, "centre_eV": -1.4, "lower_mark_eV": -2.5, "upper_mark_eV": -0.3}, "Ru 4d": {"electrons_per_atom": 7.4, "centre_eV": -1.82, "lower_mark_eV": -2.7, "upper_mark_eV": -1.0}, "In 5s": {"electrons_per_atom": 1.2, "centre_eV": -5.82, "lower_mark_eV": -6.4, "upper_mark_eV": -3.4}, "In 5p": {"electrons_per_atom": 2.0, "centre_eV": -1.98, "lower_mark_eV": -3.2, "upper_mark_eV": -0.3}}, "states_at_the_fermi_level_per_eV_per_atom": 0.77, "mean_states_per_eV_per_atom_in_ranges_from_the_fermi_level": {"−1.5 to 0 eV": 0.99, "−0.3 to 0 eV": 0.64, "0 to 0.3 eV": 0.48, "0 to 1.5 eV": 0.83}, "shares_at_the_fermi_level_percent": {"La 5d": 39, "Ru 4d": 22, "In 5p": 18, "La 4f": 6, "In 5s": 2, "the rest": 14}, "states_at_the_fermi_level_per_eV_per_atom_of_its_element": {"La 5d": 0.6, "La 4f": 0.088, "Ru 4d": 0.57, "In 5s": 0.065, "In 5p": 0.7}}, "ground_state": {"method": "r²SCAN", "program": "our DFT code", "energy_above_hull_meV_per_atom": 0, "magnetic_order": "none"}, "notes_on_the_results": {"notes": ["Within 1.5 eV of the Fermi level the density of states, per eV and atom and averaged over about 0.1 eV, is highest (2.30) at −1.40 eV. It stays above half of that from −2.78 to −1.07 eV, which reaches beyond those 1.5 eV. Within 1.5 eV of the Fermi level it is lowest (0.35) at +0.20 eV."]}, "run_times": {"this_property": ["Our DFT code, r²SCAN single point with density of states (20 atoms, 5×5×5 k-mesh, 9×9×9 k-mesh for the density of states): 2.6 min on 16 vCPUs (Intel Xeon)."]}}